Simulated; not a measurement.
{"property": "local vibrational modes of a defect", "host": "wurtzite GaN", "formula": "GaN", "defect": "Li on a site of Ga paired with an interstitial Li", "symbol": "Li_Ga–Li_i", "charge": "-1", "space_group_of_the_host": "P6_3mc", "series": ["Local modes of Li on a site of Ga paired with another defect, in wurtzite GaN", "Local modes of Li_Ga–Li_i in wurtzite GaN, by charge", "Local modes of Li_Ga–Li_i(-1) across hosts"], "method": "Every value is calculated by DFT, and not measured, in the plane-wave PAW program VASP 6.6.1, and is in the meta-GGA r²SCAN unless it's under another method's name. The cell has 72 sites, on the lattice of r²SCAN in our DFT code, with one mean-value k-point, a cutoff of 500 eV and the PAW files Ga_d_GW, Li_sv_GW and N_GW_new. Its charge has a uniform background, and its forces no correction for that. Each run began with a rough one in PBEsol, from neutral atoms, whose mismatch in charge can set off a BRMIX warning there. The form and spin that it starts from were the lowest at this charge in HSE06, in a search of many sites, shapes and spins in our DFT code, on an earlier build, in which this charge is stable for some Fermi levels. That leaves out states whose carrier spreads into the host's bands. Such a search misses a lower form in about 4% of cases. r²SCAN relaxed that start, and moved each light atom (Li#2 and Li#1) by ±0.02 Å along three axes. The other force constants began as the perfect supercell's in r²SCAN, with guessed springs for new bonds. Those that a local mode needs were then calculated, by further moves along it, until at least 95% of it lay along calculated moves. That analysis is by our own code. To compare methods, the screened hybrid HSE06 and the GGAs PBEsol and RPBE were each set to relax the defect in that cell, and to move it there along the highest of those modes, up to three (only the highest of a degenerate set), allowing for a small change in their shape. All keep that one lattice. Each method's own would change its values. There is no dispersion term, spin–orbit coupling, temperature or zero-point expansion of the lattice.", "lab_check": "For modes of heavier atoms, r²SCAN passed a check against 45 measured lines in semiconductors, with none in an oxide. It found no mode for one. Its harmonic values of the rest were 2.0% off on average and 9% at worst, and its changes between defects in one host were 8% off, with the right sign in 269 of the 270 that were over 3%. HSE06 was about 2% off, and PBEsol and RPBE 3 to 4% too low. Over both H and heavier atoms, 45 isotope shifts were 4.6% off. Most of the measured lines were read in abstracts, reviews and tables, and no mode in a gap of the host's bands was among them.", "known_error": "In 95 defects in oxides, nitrides and other crystals with wide gaps, a cell of about twice this size changed local modes by 0.5% on average and 2.6% at most, but for one that relaxed otherwise. A 2×2×2 k-mesh changed those of about 120 defects by 0.2% on average and 3% at most. Harder PAW files at 950 eV changed 115 defects' modes by 0.5% on average and 7% at most. Moving every atom changed three defects' by at most 0.2%. A mode near a band's edge can count as local in one cell and not in another, and one can be missed if it's weakly localised, above all in a gap, or if it lies mostly on a displaced neighbour. Under 1,000 cm⁻¹ HSE06's values, which come from its forces, are now and then rough. ", "definitions": "A local mode here lies outside the perfect crystal's phonon bands (over 1% above their top, or in a gap and 2.5% clear of them), and has at least 30% of its kinetic energy on the light atoms and their neighbours. The defect's other atoms may have modes of their own, which are given apart, and only where they were calculated and lie over 2% above the bands. The point group is that of the atoms within about 3 Å of the defect, to 0.05 Å. Modes that it makes degenerate are given as one, at their mean, since the cell's shape and its k-points can split them, and can lower the point group too. Wavenumbers are harmonic unless they're called anharmonic, and are for each element's commonest isotope. Whether a mode shows in infrared absorption or Raman scattering isn't calculated. A light atom's force constants and own wavenumbers are with every other atom held, along its three principal axes, and aren't lines of a spectrum. Its quartiles are those of the wavenumbers among which its kinetic energy along that axis is shared once all atoms move. Inside the host's bands these are rough, since they rest mostly on the perfect crystal's force constants, and are no sharp lines. A small v is a vacancy.", "notes": ["It may have further local modes, whose calculation didn't settle."], "structure_in_r²SCAN": {"shape": "One Li lies 0.32 Å from a 4-fold site of Ga, with 4 N at 1.85 to 2.21 Å and 1 Li at 1.93 Å. One Li lies between the sites, with 5 N at 1.90 to 2.38 Å, 1 Li at 1.93 Å and 4 Ga at 2.32 to 2.55 Å. Those two atoms are 1.93 Å apart.", "point_group": "Cs", "atoms_Å": {"Li#1": "0.000 0.000 0.000", "Li#2": "1.461 -0.855 0.916", "N#3": "-1.537 0.879 -0.522", "N#4": "0.243 -0.143 2.189", "N#5": "1.875 0.748 -0.424", "N#6": "0.279 -2.006 -0.422", "Ga#7": "1.823 -3.001 0.122", "Ga#8": "3.508 -0.086 0.123", "N#9": "1.805 -2.866 2.109", "N#10": "3.386 -0.140 2.111", "Ga#11": "0.187 -1.960 2.816", "Ga#12": "1.789 0.808 2.816", "Ga#13": "-2.968 -0.110 0.175", "Ga#14": "-1.392 0.798 -2.398"}, "largest_force_left_eV/Å": 0.004}, "electrons_in_r²SCAN": {"net_spin_μB": 0, "least_gap_within_one_spin_at_the_k_point_eV": 3.47, "energies_of_other_net_spins_above_it_unrelaxed_eV": {"2 μB": 3.46}}, "top_of_the_host's_phonon_bands_in_r²SCAN": "742 cm⁻¹, from the force constants of a perfect cell of 156 sites. Those lack the long-range field of the longest longitudinal optical waves, which may lie higher, or in a gap. Without that field a gap among the optical bands can also close, and a mode in it then isn't listed.", "local_modes": [{"r²SCAN_wavenumber_cm⁻¹": 810, "degeneracy": 1, "lies": "9% above the host's phonon bands", "shares_of_its_kinetic_energy": {"Li#1": 0.7, "N#3": 0.16, "Li#2": 0.08}, "moves_for_a_longest_of_1": {"Li#1": "0.82 -0.47 0.31", "Li#2": "-0.27 0.16 -0.10", "N#3": "-0.30 0.16 -0.04", "N#5": "-0.04 0.04 -0.02", "N#6": "-0.06 0.02 -0.02"}, "changes_of_bonds_with_those_moves": {"Li#2–N#4": -0.17, "Li#1–Li#2": -1.31, "Li#2–Ga#7": 0.16, "Li#2–Ga#8": 0.16, "Li#2–N#9": 0.23, "Li#2–N#10": 0.24, "Li#1–N#3": 1.34, "Li#1–N#5": -0.53, "Li#1–N#6": -0.53, "Li#1–N#4": -0.43}, "direction_of_Li#1's_move": "72° from the c axis", "isotopes_in_r²SCAN": [{"change": "⁶Li in place of ⁷Li at Li#2 and Li#1", "wavenumber_cm⁻¹": 862, "shift_cm⁻¹": 52.6}, {"change": "¹⁵N in place of ¹⁴N at N#3", "wavenumber_cm⁻¹": 806, "shift_cm⁻¹": -4.3}], "by_method_cm⁻¹": {"r²SCAN": 810, "HSE06": 804, "PBEsol": 786, "RPBE": 812, "r²SCAN with harder PAW files at 950 eV": 810}, "methods'_range_as_%_of_their_mean": 3.3}, {"r²SCAN_wavenumber_cm⁻¹": 772, "degeneracy": 1, "lies": "4% above the host's phonon bands, but so near them that the longest longitudinal optical waves, which the cell lacks, may reach it", "motion": "It mainly stretches N#4–Li#2.", "shares_of_its_kinetic_energy": {"N#4": 0.52, "Li#2": 0.14, "N#3": 0.08}, "moves_for_a_longest_of_1": {"Li#1": "0.03 -0.03 -0.10", "Li#2": "0.51 -0.32 -0.40", "N#3": "-0.04 0.17 0.34", "N#4": "-0.83 0.51 0.24", "N#5": "-0.08 0.17 0.01", "N#6": "-0.15 -0.01 0.01", "N#9": "0.00 -0.14 0.05", "N#10": "0.11 0.08 0.05"}, "changes_of_bonds_with_those_moves": {"Li#2–N#4": 1.6, "Li#1–Li#2": 0.35, "Li#2–Ga#7": -0.55, "Li#2–Ga#8": -0.51, "Li#2–Ga#11": 0.43, "Li#2–Ga#12": 0.45, "Li#1–N#4": 0.22}, "isotopes_in_r²SCAN": [{"change": "⁶Li in place of ⁷Li at Li#2 and Li#1", "wavenumber_cm⁻¹": 782, "shift_cm⁻¹": 10.6}, {"change": "¹⁵N in place of ¹⁴N at N#4", "wavenumber_cm⁻¹": 760, "shift_cm⁻¹": -12.2}], "by_method_cm⁻¹": {"r²SCAN": 772, "HSE06": 774, "PBEsol": 750, "RPBE": 761, "r²SCAN with harder PAW files at 950 eV": 773}, "methods'_range_as_%_of_their_mean": 3.2}, {"r²SCAN_wavenumber_cm⁻¹": 517, "degeneracy": 1, "lies": "in the gap between the host's phonon bands, from 342 to 538 cm⁻¹", "motion": "It's mostly a motion of other atoms, with under a tenth of its kinetic energy on Li#2 and Li#1.", "shares_of_its_kinetic_energy": {"N#5": 0.31, "N#6": 0.28, "N#4": 0.13, "Li#1": 0.03}, "moves_for_a_longest_of_1": {"Li#1": "-0.30 0.14 0.23", "Li#2": "-0.29 0.17 0.06", "N#3": "-0.15 0.09 -0.06", "N#4": "0.02 -0.03 0.64", "N#5": "0.78 0.49 -0.39", "N#6": "-0.02 -0.89 -0.36", "Ga#7": "-0.06 0.06 -0.01", "Ga#8": "-0.08 0.02 0.00", "N#9": "-0.11 0.13 -0.11", "N#10": "-0.20 0.03 -0.11", "Ga#11": "0.00 0.05 -0.06", "Ga#12": "-0.04 -0.03 -0.05"}, "changes_of_bonds_with_those_moves": {"Li#2–N#4": 0.11, "Li#2–N#6": 0.69, "Li#2–N#5": 0.73, "Li#2–Ga#7": 0.16, "Li#2–Ga#8": 0.16, "Li#2–Ga#11": -0.19, "Li#2–Ga#12": -0.18, "Li#1–N#5": 1.23, "Li#1–N#6": 1.15, "Li#1–N#4": 0.45}, "isotopes_in_r²SCAN": [{"change": "⁶Li in place of ⁷Li at Li#2 and Li#1", "wavenumber_cm⁻¹": 518, "shift_cm⁻¹": 1.5}], "by_method_cm⁻¹": {"r²SCAN": 517, "HSE06": 515, "PBEsol": 499, "RPBE": 517, "r²SCAN with harder PAW files at 950 eV": 516}, "methods'_range_as_%_of_their_mean": 3.6}, {"r²SCAN_wavenumber_cm⁻¹": 488, "degeneracy": 1, "lies": "in the gap between the host's phonon bands, from 342 to 538 cm⁻¹", "shares_of_its_kinetic_energy": {"N#6": 0.26, "N#5": 0.24, "Li#2": 0.24, "Li#1": 0.16}, "moves_for_a_longest_of_1": {"Li#1": "0.40 0.72 -0.02", "Li#2": "0.50 0.86 0.00", "N#5": "-0.57 -0.33 0.27", "N#6": "0.02 -0.69 -0.26", "N#9": "0.02 -0.06 0.06", "N#10": "-0.07 -0.02 -0.05"}, "changes_of_bonds_with_those_moves": {"Li#2–N#6": 1.28, "Li#2–N#5": -1.27, "Li#2–Ga#7": 0.72, "Li#2–Ga#8": -0.73, "Li#2–N#9": 0.75, "Li#2–N#10": -0.76, "Li#2–Ga#11": 0.66, "Li#2–Ga#12": -0.66, "Li#1–N#5": -1.33, "Li#1–N#6": 1.36}, "direction_of_Li#2's_move": "90° from the c axis", "isotopes_in_r²SCAN": [{"change": "⁶Li in place of ⁷Li at Li#2 and Li#1", "wavenumber_cm⁻¹": 510, "shift_cm⁻¹": 22.3}]}, {"r²SCAN_wavenumber_cm⁻¹": 472, "degeneracy": 1, "lies": "in the gap between the host's phonon bands, from 342 to 538 cm⁻¹", "shares_of_its_kinetic_energy": {"Li#2": 0.42, "N#6": 0.14, "N#5": 0.12, "Ga#7": 0.05, "Ga#8": 0.05, "N#9": 0.02, "N#10": 0.02}, "moves_for_a_longest_of_1": {"Li#1": "0.10 0.13 0.01", "Li#2": "0.50 0.87 -0.06", "N#3": "0.05 -0.02 0.03", "N#4": "0.03 0.01 0.05", "N#5": "0.26 0.23 -0.14", "N#6": "0.07 0.37 0.15", "Ga#7": "0.05 -0.08 -0.04", "Ga#8": "-0.10 0.00 0.04", "N#9": "0.04 -0.13 0.10", "N#10": "-0.12 -0.03 -0.10"}, "changes_of_bonds_with_those_moves": {"Li#2–N#6": 0.37, "Li#2–N#5": -0.47, "Li#2–Ga#7": 0.8, "Li#2–Ga#8": -0.85, "Li#2–N#9": 0.86, "Li#2–N#10": -0.79, "Li#2–Ga#11": 0.72, "Li#2–Ga#12": -0.63, "Li#1–N#5": 0.21, "Li#1–N#6": -0.27}, "direction_of_Li#2's_move": "86° from the c axis", "isotopes_in_r²SCAN": [{"change": "⁶Li in place of ⁷Li at Li#2 and Li#1", "wavenumber_cm⁻¹": 481, "shift_cm⁻¹": 8.6}]}, {"r²SCAN_wavenumber_cm⁻¹": 465, "degeneracy": 1, "lies": "in the gap between the host's phonon bands, from 342 to 538 cm⁻¹", "shares_of_its_kinetic_energy": {"N#3": 0.49, "Li#2": 0.14, "N#4": 0.11, "Li#1": 0.05, "Ga#14": 0.05, "Ga#13": 0.04}, "moves_for_a_longest_of_1": {"Li#1": "-0.33 0.23 -0.20", "Li#2": "0.37 -0.09 0.65", "N#3": "-0.80 0.47 -0.38", "N#4": "-0.11 0.07 -0.46", "N#5": "0.05 0.07 -0.05", "N#10": "-0.07 -0.02 -0.06", "Ga#11": "0.02 -0.05 0.03", "Ga#12": "0.06 0.00 0.02", "Ga#13": "0.12 0.03 -0.02", "Ga#14": "0.03 -0.01 0.14"}, "changes_of_bonds_with_those_moves": {"Li#2–N#4": -0.38, "Li#1–Li#2": 1.08, "Li#2–N#6": 0.56, "Li#2–N#5": 0.5, "Li#2–Ga#7": 0.1, "Li#2–N#9": -0.49, "Li#2–N#10": -0.69, "Li#2–Ga#11": -0.3, "Li#2–Ga#12": -0.45, "Li#1–N#3": 0.55, "Li#1–N#5": 0.26, "Li#1–N#6": 0.2, "Li#1–N#4": -0.22}, "isotopes_in_r²SCAN": [{"change": "⁶Li in place of ⁷Li at Li#2 and Li#1", "wavenumber_cm⁻¹": 473, "shift_cm⁻¹": 7.3}, {"change": "¹⁵N in place of ¹⁴N at N#3", "wavenumber_cm⁻¹": 458, "shift_cm⁻¹": -6.9}]}, {"r²SCAN_wavenumber_cm⁻¹": 454, "degeneracy": 1, "lies": "in the gap between the host's phonon bands, from 342 to 538 cm⁻¹", "motion": "It's mostly a motion of other atoms, with under a tenth of its kinetic energy on Li#2 and Li#1.", "shares_of_its_kinetic_energy": {"N#4": 0.44, "N#5": 0.08, "N#6": 0.08, "Li#2": 0.07, "Ga#11": 0.06, "Ga#12": 0.06, "N#3": 0.04}, "moves_for_a_longest_of_1": {"Li#1": "-0.24 0.13 0.07", "Li#2": "-0.21 0.07 0.51", "N#3": "-0.25 0.14 -0.09", "N#4": "0.05 -0.03 1.00", "N#5": "-0.32 -0.17 0.21", "N#6": "-0.01 0.36 0.20", "Ga#7": "0.03 -0.08 0.01", "Ga#8": "0.09 0.02 0.01", "Ga#11": "0.02 0.13 -0.10", "Ga#12": "-0.10 -0.08 -0.10", "Ga#13": "0.05 0.02 0.00"}, "changes_of_bonds_with_those_moves": {"Li#2–N#4": 0.12, "Li#1–Li#2": 0.26, "Li#2–Ga#7": 0.35, "Li#2–Ga#8": 0.42, "Li#2–N#9": -0.21, "Li#2–N#10": -0.15, "Li#2–Ga#11": -0.6, "Li#2–Ga#12": -0.53, "Li#1–N#5": -0.22, "Li#1–N#6": -0.22, "Li#1–N#4": 0.97}, "isotopes_in_r²SCAN": [{"change": "⁶Li in place of ⁷Li at Li#2 and Li#1", "wavenumber_cm⁻¹": 456, "shift_cm⁻¹": 2.1}, {"change": "¹⁵N in place of ¹⁴N at N#4", "wavenumber_cm⁻¹": 446, "shift_cm⁻¹": -7.8}]}, {"r²SCAN_wavenumber_cm⁻¹": 365, "degeneracy": 1, "lies": "in the gap between the host's phonon bands, from 342 to 538 cm⁻¹", "shares_of_its_kinetic_energy": {"Li#1": 0.57, "Li#2": 0.09, "Ga#8": 0.04}, "moves_for_a_longest_of_1": {"Li#1": "-0.49 -0.87 0.05", "Li#2": "0.25 0.30 0.08", "N#5": "-0.08 -0.02 0.02", "N#6": "0.02 -0.09 -0.02", "Ga#8": "-0.01 -0.05 0.06"}, "changes_of_bonds_with_those_moves": {"Li#2–N#6": 0.4, "Li#2–N#5": -0.27, "Li#2–Ga#7": 0.28, "Li#2–Ga#8": -0.34, "Li#2–N#9": 0.18, "Li#2–N#10": -0.34, "Li#2–Ga#11": 0.19, "Li#2–Ga#12": -0.31, "Li#1–N#5": 0.69, "Li#1–N#6": -0.68}, "direction_of_Li#1's_move": "87° from the c axis", "isotopes_in_r²SCAN": [{"change": "⁶Li in place of ⁷Li at Li#2 and Li#1", "wavenumber_cm⁻¹": 386, "shift_cm⁻¹": 20.6}]}, {"r²SCAN_wavenumber_cm⁻¹": 359, "degeneracy": 1, "lies": "in the gap between the host's phonon bands, from 342 to 538 cm⁻¹", "shares_of_its_kinetic_energy": {"Li#2": 0.24, "Ga#14": 0.07, "Ga#13": 0.07, "Li#1": 0.06, "Ga#7": 0.05, "Ga#11": 0.05, "Ga#12": 0.04, "Ga#8": 0.03}, "moves_for_a_longest_of_1": {"Li#1": "-0.46 -0.16 -0.07", "Li#2": "-0.43 0.37 -0.82", "N#3": "-0.05 0.02 -0.02", "N#5": "-0.11 -0.05 0.03", "Ga#7": "-0.01 -0.08 -0.12", "Ga#8": "0.06 0.04 -0.09", "Ga#11": "-0.11 -0.02 0.10", "Ga#12": "-0.02 0.10 0.08", "Ga#13": "0.10 0.09 -0.10", "Ga#14": "-0.05 0.00 0.16"}, "changes_of_bonds_with_those_moves": {"Li#2–N#4": 0.14, "Li#1–Li#2": -0.57, "Li#2–N#6": -0.59, "Li#2–N#5": -0.78, "Li#2–Ga#7": 0.24, "Li#2–N#9": 0.84, "Li#2–N#10": 0.69, "Li#2–Ga#11": 0.69, "Li#2–Ga#12": 0.55, "Li#1–N#3": -0.28, "Li#1–N#5": 0.34, "Li#1–N#6": -0.14, "Li#1–N#4": 0.14}, "direction_of_Li#2's_move": "35° from the c axis", "isotopes_in_r²SCAN": [{"change": "⁶Li in place of ⁷Li at Li#2 and Li#1", "wavenumber_cm⁻¹": 368, "shift_cm⁻¹": 9.1}]}], "light_atoms_in_r²SCAN": [{"atom": "Li#2", "neighbours_Å": {"N#4": 1.901, "Li#1": 1.925, "N#6": 2.124, "N#5": 2.13, "Ga#7": 2.316, "Ga#8": 2.325, "N#9": 2.363, "N#10": 2.376, "Ga#11": 2.54, "Ga#12": 2.546}, "principal_axes": [{"axis": "-0.72 0.45 0.53", "force_constant_eV/Å²": 8.99, "own_wavenumber_cm⁻¹": 590, "quartiles_cm⁻¹": [550, 570, 630]}, {"axis": "-0.51 -0.86 0.03", "force_constant_eV/Å²": 5.24, "own_wavenumber_cm⁻¹": 451, "quartiles_cm⁻¹": [470, 470, 490]}, {"axis": "-0.47 0.25 -0.85", "force_constant_eV/Å²": 3.66, "own_wavenumber_cm⁻¹": 377, "quartiles_cm⁻¹": [250, 330, 360]}]}, {"atom": "Li#1", "neighbours_Å": {"N#3": 1.846, "Li#2": 1.925, "N#5": 2.063, "N#6": 2.068, "N#4": 2.208}, "principal_axes": [{"axis": "-0.83 0.48 -0.30", "force_constant_eV/Å²": 13.4, "own_wavenumber_cm⁻¹": 721, "quartiles_cm⁻¹": [680, 810, 810]}, {"axis": "0.51 0.86 -0.03", "force_constant_eV/Å²": 3.71, "own_wavenumber_cm⁻¹": 379, "quartiles_cm⁻¹": [370, 370, 370]}, {"axis": "-0.24 0.18 0.95", "force_constant_eV/Å²": 2.27, "own_wavenumber_cm⁻¹": 297, "quartiles_cm⁻¹": [260, 290, 300]}]}], "bonds_by_method_Å": {"Li#2–N#4": {"r²SCAN": 1.901, "HSE06": 1.895, "PBEsol": 1.9, "RPBE": 1.9, "r²SCAN with harder PAW files at 950 eV": 1.902}, "Li#1–N#3": {"r²SCAN": 1.846, "HSE06": 1.845, "PBEsol": 1.85, "RPBE": 1.841, "r²SCAN with harder PAW files at 950 eV": 1.848}}, "host_crystal": {"primitive_cell_Å": ["3.1839 0.0000 0.0000", "-1.5920 2.7574 0.0000", "0.0000 0.0000 5.1846"], "supercell_matrices": {"72 sites": [[-2, 1, 1], [2, -1, 1], [3, 3, 1]]}}, "run_times": ["r²SCAN relaxation, force constants and local modes, in VASP, in the small cell (73 atoms): 14,149 s on 16 vCPUs (AMD EPYC).", "HSE06 relaxation and displacements, in VASP, in the small cell (73 atoms): 2,623 s on 32 vCPUs (AMD EPYC).", "PBEsol relaxation and displacements, in VASP, in the small cell (73 atoms): 778 s on 16 vCPUs (AMD EPYC).", "RPBE relaxation and displacements, in VASP, in the small cell (73 atoms): 579 s on 16 vCPUs (AMD EPYC).", "r²SCAN relaxation and displacements, in VASP, in the small cell, with harder PAW files at 950 eV (73 atoms): 3,350 s on 16 vCPUs (AMD EPYC).", "r²SCAN single point at another spin, in VASP, in the small cell (73 atoms): 231 s on 16 vCPUs (AMD EPYC)."]}